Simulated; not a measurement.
{"material": "R-3m YOF(0001) on I4/mcm RbN₃(100)", "family": "junctions of semiconductors and insulators", "design": {"substrate": "RbN3", "film": "YOF", "fit": 1}, "method": "One abrupt interface between two stoichiometric slabs in vacuum, at 0 K, with the film strained to the substrate. Indices are on the axes of each space group's standard setting. Each crystal was relaxed beforehand in r²SCAN+rVV10 in VASP. The learned potential PET-MAD ranked its faces and endings, and with D3 chose the arrangement, and but for magnetic metals and some other magnets set the film's thinning and inner displacements and each slab's far face, which DFT holds as they are. r²SCAN+rVV10 in our DFT code (PAW, 480 eV, dipole correction) relaxed up to 6 Å on each side of the interface, and the same atoms of each slab alone, for up to three pairs of endings. The values are those of the pair with the highest work of separation less the cost of its two cuts, which is the potential's less what the bare slabs gain in DFT. Band edges are those of the unstrained bulk crystals in HSE06, plus any spin–orbit shift from r²SCAN in VASP, lined up by the atoms' potentials in each slab's middle, and followed to the interface along any field there.", "check_against_measurements": {"summary": "The valence offsets were compared with published measurements on 103 pairs, whatever face was measured, and the conduction offsets on 40, many of them derived from measured gaps. They were 0.91 and 0.93 eV off (root mean square). Half of the valence offsets were within 0.38 eV, but 19 missed by over 1 eV, and the worst by 3.9 eV. Sorted afterwards, those with a face that is said to be made neutral by a partly filled plane, or with a warning of a field, did no better than predicting no change, and those with a gap of over 6 eV were about 1.2 eV off. The work and the dipole are unchecked. About a fifth of the library was added after this comparison: most of its magnets, ordered alloys and semimetals, every crystal of over 24 atoms, and those with Pr, Nd or a noble gas.", "properties": {"valence offset": {"bar": "missed, with a mean error in a change of 0.92 eV, against a bar of 0.35 and 1.76 for predicting no change", "least_change_taken_as_resolved": "0.95 eV"}, "conduction offset": {"bar": "missed, with a mean error in a change of 0.70 eV, against a bar of 0.35 and 1.42 for predicting no change", "least_change_taken_as_resolved": "0.95 eV"}}}, "known_limit": "Our DFT code often warns that a k-mesh, which is shifted off Γ, lacks the crystal's symmetry. For 107 bulk crystals with that warning, the HSE06 gaps were within 0.1 eV of VASP's. Its effect on the slabs is untested.", "warnings": ["Nothing tests how far the two crystals would react in time, or whether this interface could be grown. Other faces, endings or oxygen contents can give very different values."], "substrate": {"formula": "RbN3", "space_group": "I4/mcm", "lattice_lengths_A": [6.255, 6.255, 7.357], "face": "(100)", "cells_in_the_ending": 1, "outer_planes_before_relaxing": "N₂, Rb₂N₂ at 0.8 Å, N₂ at 1.7 Å", "on_the_relaxed_bare_face": "each element's outermost atom lies at a depth of 0.0 Å for N and 0.8 Å for Rb", "hse06_gap_eV": 5.56, "r2scan_rvv10_gap_without_spin_orbit_coupling_eV": 4.67, "spin_orbit_coupling_included": true, "bare_ionisation_energy_eV": 6.04, "bare_electron_affinity_eV": 0.49}, "film": {"formula": "YOF", "space_group": "R-3m", "lattice_lengths_A": [3.786, 3.786, 18.832], "face": "(0001)", "cells_in_the_ending": 1, "outer_planes_before_relaxing": "F, Y at 1.0 Å, O at 1.6 Å", "on_the_relaxed_bare_face": "each element's outermost atom lies at a depth of 0.0 Å for F, 1.1 Å for Y and 1.8 Å for O", "note": "The lattice lengths are the unstrained crystal's, and the bare levels the strained film's.", "hse06_gap_eV": 6.66, "r2scan_rvv10_gap_without_spin_orbit_coupling_eV": 5.47, "spin_orbit_coupling_included": true, "bare_ionisation_energy_eV": 7.71, "bare_electron_affinity_eV": 1.05}, "fit": "4 cells of YOF(0001) on 1 of RbN₃(100), with [10-10] along [010], in 46.0 Å² and 120 atoms; the film is strained by −2.8% and −4.6% in the plane and +4.0% along its normal", "values": {"valence_offset_eV": -1.11, "conduction_offset_eV": -0.01, "work_of_separation_J_per_m2": 0.36, "shortest_distance_across_A": 2.62, "interface_dipole_eV": 0.55, "alignment": "between types I and II, as the two conduction edges are nearly level"}, "standard_errors": {}, "definitions": {"valence_offset_eV": "The film's valence edge less the substrate's.", "conduction_offset_eV": "The film's conduction edge less the substrate's.", "work_of_separation_J_per_m2": "The energy to part the interface into two relaxed slabs, with the film still strained.", "shortest_distance_across_A": "The shortest distance between an atom of the substrate and one of the film.", "interface_dipole_eV": "How far joining raises the film's levels against the substrate's, from where a common vacuum level puts them."}, "search": ["the learned potential PET-MAD, with D3's dispersion, relaxed 32 placings, and has a work of separation of 0.44 J/m² for this one", "RbN₃ ends, before relaxing and in one cell of its face, in N₂, Rb₂N₂ at 0.8 Å, N₂ at 1.7 Å", "YOF ends, before relaxing and in one cell of its face, in F, Y at 1.0 Å, O at 1.6 Å"], "other_endings": [], "bonding": "shortest distance across 2.62 Å (Y–N, the film's atom first); contacts within 1.17 times their covalent radii and 0.7 Å of both atoms' shortest: Y–N 2.2 per nm² at 2.62 Å, F–Rb 8.7 per nm² at 3.08–3.10 Å", "structure": {"cell_A": [[6.255, 0.0, 0.0], [0.0, 7.357, 0.0], [0.0, 0.0, 50.4]], "symbols": "N N Rb Rb N N N N N N Rb Rb N N N N N N Rb Rb N N N N N N Rb Rb N N N N N N Rb Rb N N N N N N Rb Rb N N N N F Y O O Y F F Y O O Y F F Y O O Y F F Y O O Y F F Y O O Y F F Y O O Y F F Y O O Y F F Y O O Y F F Y O O Y F F Y O O Y F F Y O O Y F F Y O O Y F", "substrate_atoms": 48, "positions_from_the_learned_potential_A": [[0.95, 7.33, 6.6], [5.3, 3.66, 6.61], [3.14, 5.51, 7.34], [3.12, 1.83, 7.34], [0.04, 7.35, 7.33], [6.22, 3.66, 7.33], [5.37, 0.0, 8.07], [0.9, 3.67, 8.06], [3.94, 3.67, 9.62], [2.31, 7.34, 9.62], [0.0, 1.84, 10.42], [6.25, 5.51, 10.41], [3.12, 3.67, 10.46], [3.14, 7.35, 10.46], [2.29, 3.68, 11.3], [3.96, 0.0, 11.3], [0.84, 0.0, 12.75], [5.42, 3.68, 12.75], [3.13, 5.52, 13.59], [3.13, 1.84, 13.59], [0.0, 0.0, 13.59], [0.0, 3.68, 13.59], [5.42, 7.36, 14.42], [0.84, 3.68, 14.42], [3.96, 3.68, 15.88], [2.29, 0.0, 15.88], [0.0, 1.84, 16.71], [0.0, 5.52, 16.71], [3.13, 3.68, 16.71], [3.13, 0.0, 16.71], [2.29, 3.68, 17.55], [3.96, 0.0, 17.55], [0.87, 7.36, 18.97], [5.41, 3.67, 19.03], [3.12, 5.52, 19.91], [3.12, 1.84, 19.9], [0.02, 0.01, 19.79], [6.24, 3.68, 19.86], [5.44, 0.01, 20.6], [0.82, 3.7, 20.68], [3.91, 3.68, 22.34], [2.15, 0.01, 22.16], [6.25, 1.85, 22.99], [6.25, 5.53, 22.99], [3.02, 3.69, 23.11], [3.13, 0.01, 22.82], [2.1, 3.69, 23.84], [4.11, 0.01, 23.46], [5.08, 5.53, 43.8], [6.13, 3.68, 42.66], [4.03, 3.69, 42.03], [6.14, 3.69, 40.33], [0.91, 1.85, 39.72], [5.08, 5.53, 38.6], [0.93, 5.52, 37.24], [5.09, 5.53, 36.13], [6.13, 3.69, 35.52], [5.1, 5.53, 33.8], [6.13, 3.69, 33.18], [4.04, 3.69, 32.08], [6.15, 3.69, 30.68], [0.95, 1.86, 29.57], [5.1, 5.51, 28.97], [0.96, 5.49, 27.21], [5.09, 5.52, 26.69], [6.01, 3.69, 25.4], [5.08, 1.85, 43.8], [6.13, 0.01, 42.66], [4.03, 0.01, 42.03], [6.14, 0.01, 40.33], [0.91, 5.53, 39.72], [5.08, 1.85, 38.6], [0.93, 1.85, 37.24], [5.09, 1.85, 36.13], [6.13, 0.01, 35.52], [5.1, 1.85, 33.8], [6.13, 0.01, 33.18], [4.04, 0.01, 32.08], [6.16, 0.01, 30.67], [0.95, 5.51, 29.57], [5.1, 1.86, 28.97], [0.96, 1.88, 27.21], [5.09, 1.84, 26.69], [6.23, 0.01, 25.44], [1.95, 0.01, 43.8], [3.0, 5.52, 42.66], [0.9, 5.52, 42.03], [3.01, 5.52, 40.33], [4.04, 3.69, 39.72], [1.96, 0.01, 38.6], [4.06, 0.01, 37.24], [1.97, 0.01, 36.13], [3.0, 5.53, 35.52], [1.97, 0.01, 33.8], [3.0, 5.53, 33.18], [0.91, 5.53, 32.08], [3.03, 5.53, 30.68], [4.05, 3.69, 29.58], [1.97, 0.01, 28.94], [4.11, 0.01, 27.31], [2.01, 0.01, 26.67], [3.08, 5.61, 25.53], [1.95, 3.69, 43.8], [3.0, 1.84, 42.66], [0.9, 1.85, 42.03], [3.01, 1.85, 40.33], [4.04, 0.01, 39.72], [1.96, 3.69, 38.6], [4.06, 3.69, 37.24], [1.97, 3.69, 36.13], [3.0, 1.85, 35.52], [1.97, 3.69, 33.8], [3.0, 1.85, 33.18], [0.91, 1.85, 32.08], [3.03, 1.84, 30.68], [4.08, 0.01, 29.6], [1.97, 3.69, 28.96], [4.05, 3.68, 27.25], [1.99, 3.69, 26.48], [3.08, 1.76, 25.53]], "relaxed_positions_A": [[0.95, 7.33, 6.6], [5.3, 3.66, 6.61], [3.14, 5.51, 7.34], [3.12, 1.83, 7.34], [0.04, 7.35, 7.33], [6.22, 3.66, 7.33], [5.37, 0.0, 8.07], [0.9, 3.67, 8.06], [3.94, 3.67, 9.62], [2.31, 7.34, 9.62], [0.0, 1.84, 10.42], [6.25, 5.51, 10.41], [3.12, 3.67, 10.46], [3.14, 7.35, 10.46], [2.29, 3.68, 11.3], [3.96, 0.0, 11.3], [0.84, 0.0, 12.75], [5.42, 3.68, 12.75], [3.13, 5.52, 13.59], [3.13, 1.84, 13.59], [0.0, 0.0, 13.59], [0.0, 3.68, 13.59], [5.42, 7.36, 14.42], [0.84, 3.68, 14.42], [3.96, 3.68, 15.88], [2.29, 0.0, 15.88], [0.0, 1.84, 16.71], [0.0, 5.52, 16.71], [3.13, 3.68, 16.71], [3.13, 0.0, 16.71], [2.29, 3.68, 17.55], [3.96, 0.0, 17.55], [0.87, 7.36, 18.97], [5.4, 3.68, 19.03], [3.12, 5.52, 19.87], [3.12, 1.84, 19.87], [0.02, 0.0, 19.78], [6.24, 3.68, 19.85], [5.43, 0.01, 20.6], [0.82, 3.69, 20.68], [3.91, 3.68, 22.34], [2.16, 0.01, 22.15], [6.25, 1.84, 22.93], [6.25, 5.53, 22.93], [3.02, 3.69, 23.11], [3.14, 0.01, 22.82], [2.11, 3.69, 23.85], [4.1, 0.01, 23.48], [5.08, 5.53, 43.77], [6.13, 3.68, 42.62], [4.03, 3.69, 42.0], [6.14, 3.69, 40.3], [0.91, 1.85, 39.69], [5.09, 5.53, 38.57], [0.93, 5.52, 37.2], [5.1, 5.53, 36.1], [6.13, 3.69, 35.48], [5.1, 5.53, 33.76], [6.13, 3.69, 33.15], [4.05, 3.69, 32.04], [6.15, 3.69, 30.67], [0.95, 1.86, 29.54], [5.1, 5.51, 28.95], [0.95, 5.49, 27.21], [5.1, 5.52, 26.67], [6.01, 3.69, 25.39], [5.08, 1.85, 43.77], [6.13, 0.01, 42.62], [4.03, 0.01, 42.0], [6.14, 0.01, 40.3], [0.91, 5.53, 39.69], [5.09, 1.85, 38.57], [0.93, 1.85, 37.2], [5.1, 1.85, 36.1], [6.13, 0.01, 35.48], [5.1, 1.85, 33.76], [6.13, 0.01, 33.15], [4.05, 0.01, 32.04], [6.16, 0.01, 30.66], [0.95, 5.51, 29.54], [5.1, 1.86, 28.95], [0.95, 1.88, 27.21], [5.1, 1.85, 26.67], [6.25, 0.01, 25.43], [1.95, 0.01, 43.77], [3.0, 5.52, 42.62], [0.9, 5.52, 42.0], [3.01, 5.52, 40.3], [4.04, 3.69, 39.69], [1.96, 0.01, 38.57], [4.06, 0.01, 37.2], [1.97, 0.01, 36.1], [3.0, 5.53, 35.48], [1.98, 0.01, 33.76], [3.01, 5.53, 33.15], [0.92, 5.53, 32.04], [3.03, 5.53, 30.67], [4.05, 3.69, 29.56], [1.97, 0.01, 28.93], [4.12, 0.01, 27.3], [2.01, 0.01, 26.66], [3.08, 5.61, 25.55], [1.95, 3.69, 43.77], [3.0, 1.84, 42.62], [0.9, 1.85, 42.0], [3.01, 1.85, 40.3], [4.04, 0.01, 39.69], [1.96, 3.69, 38.57], [4.06, 3.69, 37.2], [1.97, 3.69, 36.1], [3.0, 1.85, 35.48], [1.98, 3.69, 33.76], [3.01, 1.85, 33.15], [0.92, 1.85, 32.04], [3.03, 1.84, 30.67], [4.08, 0.01, 29.58], [1.97, 3.69, 28.94], [4.05, 3.69, 27.24], [2.0, 3.69, 26.47], [3.08, 1.77, 25.55]], "largest_force_eV_per_A": 0.071}, "notes_on_the_results": {"warnings": ["In the slab of YOF, the elements' potentials have shifted from the bulk's by amounts that differ by 0.38 eV, and their mean places its edges."]}, "run_times": ["structure search with the learned potential PET-MAD and D3 (120 atoms): 404 s on 16 vCPUs (Intel Xeon).", "r²SCAN+rVV10 potentials and edges of a bulk crystal in our DFT code, 2 runs (6 to 8 atoms): 7 to 11 s each on 16 vCPUs (AMD EPYC).", "HSE06 band edges of a bulk crystal in our DFT code, 2 runs (6 to 8 atoms): 7 to 9 s each on 16 vCPUs (AMD EPYC).", "r²SCAN+rVV10 relaxation of a slab in our DFT code, 3 runs (48 to 120 atoms): 37 to 186 s each on 16 vCPUs (AMD EPYC).", "r²SCAN+rVV10 single point of a slab in our DFT code, 3 runs (48 to 120 atoms): 60 to 93 s each on 16 vCPUs (AMD EPYC, Intel Xeon)."]}